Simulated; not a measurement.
{"reaction": "SiH(CH3)3 + CH3 → Si(CH3)3 + CH4", "what": "Abstraction in the gas: CH3 takes H from Si.", "about": "One reaction of two uncharged molecules in the gas. The first is a precursor for atomic layer or chemical vapour deposition, a fragment of one or the product of its earlier exchanges, and the other a co-reactant, etchant, by-product or radical that it may meet. Such reactions run where doses overlap, and are only analogues of those on a surface. The reaction was listed by rule, so the same pair may react faster in another way, and its molecules may never have been made. Each is taken as a monomer, though some, such as BH3 and many of Al's, dimerise. Formulas show which atoms are joined, and no multiple bonds.", "method": {"program": "PySCF 2.15.1, in Gaussian basis sets with density fitting. Elements beyond Kr have scalar-relativistic core potentials, and lighter ones no relativity.", "search": "The learned potential OrbMol-v2 searched each molecule's shapes, conformers and spins. It sought the path from random guesses with the bonds half made, and by drawing the free molecules together, and followed each saddle down on both sides. Isomers of one complex are taken to interconvert freely.", "structures": "The lowest few forms of each molecule and the lowest path's saddles were relaxed in ωB97X-D3(BJ), in def2-TZVP with def2-SVP on C and H. So were that path's intermediates, and the reactants' complex and the deepest one where the potential binds them by over 34 kJ/mol, in one whole spin. That functional also gave the harmonic vibrations (by finite differences), the dipoles, the Mayer bond orders and the Hirshfeld charges, whose free atoms are spherical, spin-restricted Hartree–Fock ones.", "energies": "Single points on those structures in def2-TZVPD, with no counterpoise correction. ωB97M-V is the main method, and each molecule has the spin that is lowest in it. Open shells are unrestricted, and so is a singlet saddle, pair's complex or molecule with a partly filled d shell, where ωB97X-D3(BJ) finds that lower. Those states were tested for stability only in that functional, from which the others start. The d⁰ molecules of Cr, Ru and Os were tested too, unless a doubt says otherwise, but are taken as open shells only where all four functionals prefer that by 8 kJ/mol or more, since exact exchange favours it. Other singlet molecules are restricted and untested. r²SCAN has no exact exchange, and usually puts barriers too low. Spin–orbit coupling is left out, but for the levels of free O, OH and halogen atoms, which are from separate first-order PBE0 runs in our DFT code.", "CCSD(T)": "On restricted Hartree–Fock orbitals with a frozen core, in def2-TZVPP, plus MP2's change on going to def2-QZVPP. It isn't extrapolated to a complete basis. Transition metals' outer s and p shells, and the d shells of Ga to Br and In to I, are correlated in these valence bases with no counterpoise correction, which overbinds their saddles and complexes (by up to 26 kJ/mol, or 39%, in a few tests in MP2).", "thermal_terms": "Ideal gases at 1 bar, of rigid rotors with unscaled harmonic vibrations, each in one conformer. The entropy of modes under about 100 cm⁻¹ is damped by Grimme's formula. All the methods share these terms.", "rates": "Transition-state theory from the free reactants over each saddle, with Eckart's tunnelling. That is in series with their meeting, as hard spheres 5 Å across, and with the products' parting, by detailed balance with such a meeting (or for a single product, with its falling apart at kT/h). They're forward rates, in the limit of high pressure, with any complex in a steady state. An error of 10 kJ/mol changes one eightfold at 300 °C. The shared entropies' error can be tenfold too, and isn't in the spread."}, "known_errors": ["Against measurements on small molecules, ωB97M-V missed three of our five marks. Its reaction enthalpies are off by 7 kJ/mol on average (8%) in 27 cases with no transition metal, which passed, and by 20 (24%) in 14 with one, which missed. Its 16 rates of abstraction are off threefold on average, which passed. Its 12 other rates are off twentyfold, and their changes between like cases by 106%, which missed. The worst are its only two of transition metals: Ti(NMe2)4 with NH3 is ten million times too slow, for no known reason, and Fe(CO)4 with H2, which changes spin, 20,000 times too fast. Its 20 activation energies are off by 7 kJ/mol (42%), which missed. In that order CCSD(T), which lacks that Ti case, is off by 6%, 16%, elevenfold, eightfold and 21%. Four more cases have no calculated rate. Nearly all the rates are of silanes and germanes, and none is of Mo, W, Ru, Rh or Ir, nor of an exchange between centres, a silylation, an addition to an oxo or a transfer of O.", "In 47 random cases with a rate, most of them small, a separate search from other random starts gave one over ten times higher in 1 (2%), by 300,000 times, and over ten times lower in 2.", "DFT refines only the potential's lowest saddle for a stage, unless that fails. "], "molecules": {"SiH(CH3)3": {"spin": "singlet", "reacting_bonds": ["Si–H 1.49 Å, order 0.94"], "charges_e": ["Si +0.36"], "dipole_D": 0.64, "symmetry_number": 3}, "CH3": {"spin": "doublet", "dipole_D": 0.0, "symmetry_number": 6}, "Si(CH3)3": {"spin": "doublet", "dipole_D": 0.75, "symmetry_number": 3}, "CH4": {"spin": "singlet", "reacting_bonds": ["C–H 1.10 Å, order 1.00"], "dipole_D": 0.0, "symmetry_number": 12}}, "reaction_enthalpy_at_298_K_kJ_mol": {"ωB97M-V": -39.0, "PW6B95-D3(BJ)": -50.3, "PBE0-D3(BJ)": -51.4, "r²SCAN-D4": -42.8, "CCSD(T)": -40.8, "range": "12.4 kJ/mol, 28% of their mean size", "signs": "agree"}, "of_which_zero_point_kJ_mol": 15.5, "reaction_entropy_at_298_K_J_mol_K": -3.3, "ωB97M-V_reaction_free_energy_at_1_bar_kJ_mol": {"100 °C": -37.6, "200 °C": -36.9, "300 °C": -35.9, "400 °C": -34.7}, "paths": [{"whole_spin": "doublet", "tries": 240, "path": "The lowest found. A lower one may exist.", "stages": [{"saddle_between": "the reactants' complex and the products' complex, by descents on the potential, whose saddle is like this one", "imaginary_mode_cm-1": "1165i", "enthalpy_over_the_free_reactants_at_298_K_kJ_mol": {"ωB97M-V": 37.6, "PW6B95-D3(BJ)": 25.3, "PBE0-D3(BJ)": 20.1, "r²SCAN-D4": 24.7, "CCSD(T)": 40.5, "range": "20.4 kJ/mol, 69% of their mean size", "signs": "agree"}, "of_which_zero_point_kJ_mol": 0.3, "entropy_at_298_K_J_mol_K": -118.8, "parting": ["Si–H 1.63 Å, order 0.69"], "forming": ["C–H 1.55 Å, order 0.32"], "charge_on_the_first_reactants_atoms_e": 0.04, "spin_on_them": 0.38, "structure_Å": "C 0.00 0.00 0.00; H -1.08 -0.09 0.19; H 0.37 0.86 0.58; H 0.49 -0.90 0.39; Si 0.33 0.21 -1.83; H 1.95 0.35 -2.06; C -0.29 -1.28 -2.78; H 0.20 -2.20 -2.43; H -1.38 -1.40 -2.65; H -0.09 -1.18 -3.86; C -0.49 1.77 -2.46; H -1.59 1.72 -2.33; H -0.30 1.92 -3.54; H -0.13 2.66 -1.93; C 3.48 0.47 -2.27; H 3.88 0.45 -1.25; H 3.73 -0.41 -2.88; H 3.59 1.43 -2.78"}]}], "rates": {"°C": [100, 200, 300, 400], "log10_rate_constant_cm3_per_molecule_and_s": {"ωB97M-V": [-17.6, -16.6, -15.9, -15.3], "PW6B95-D3(BJ)": [-15.9, -15.2, -14.7, -14.4], "PBE0-D3(BJ)": [-15.2, -14.7, -14.3, -14.0], "r²SCAN-D4": [-15.8, -15.2, -14.7, -14.3], "CCSD(T)": [-18.0, -16.9, -16.1, -15.6], "range": [2.8, 2.2, 1.8, 1.6]}, "ωB97M-V_log10_chance_per_collision": [-8.4, -7.4, -6.8, -6.3], "ωB97M-V_limited_at_300_°C_by": "a saddle", "ωB97M-V_tunnelling_factor_at_the_highest_saddle": [2.6, 1.8, 1.5, 1.3]}, "run_times": ["search over shapes, conformers and spins, with the learned potential OrbMol-v2, 4 runs (4 to 14 atoms): 9 to 17 s each on 4 vCPUs (AMD EPYC, Intel Xeon).", "ωB97X-D3(BJ) relaxations and vibrations, and single points in four functionals, in PySCF, 4 runs (4 to 14 atoms): 15 to 464 s each on 4 vCPUs (AMD EPYC).", "search for a reaction's path, with the learned potential OrbMol-v2, 2 runs (18 atoms): 381 to 663 s each on 16 vCPUs (AMD EPYC).", "ωB97X-D3(BJ) saddle search and vibrations, and single points in four functionals, in PySCF (18 atoms): 537 s on 8 vCPUs (AMD EPYC).", "CCSD(T) in a triple-zeta basis, and MP2 in that and a quadruple-zeta one, in PySCF, 2 runs (13 to 18 atoms): 1,891 to 7,784 s each on 16 vCPUs (AMD EPYC, Intel Xeon).", "CCSD(T) in a triple-zeta basis, and MP2 in that and a quadruple-zeta one, in PySCF (14 atoms): 525 s on 8 vCPUs (Intel Xeon).", "CCSD(T) in a triple-zeta basis, and MP2 in that and a quadruple-zeta one, in PySCF, 2 runs (4 to 5 atoms): 7 to 11 s each on 4 vCPUs (AMD EPYC)."]}